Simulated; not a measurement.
{"series": "Adsorption of compounds of W on Si(100)-(2×1), with one H on each dimer atom", "what_changes": "the ligands", "about": "These values are gathered from the members' own records, and the series may have further members that aren't given here. A pair of members is compared in the methods that have both. The methods disagree on it if two put it in opposite orders, each by more than any stated margin, and it's otherwise too close to tell if one is within that margin. Signs are counted likewise. A percentage is null where the mean size is within the margin. Agreement between methods doesn't show that they're right.", "quantities": [{"quantity": "adsorption energy, in eV", "methods_and_checks": ["Plane-wave PAW DFT, with one adsorbate in a periodic slab's cell. A learned potential proposed the poses, r²SCAN+rVV10 relaxed the best, and the other functionals took its lowest structure, which they relaxed again on metals and left as it was elsewhere, so another form may be lower in them. Each value is for the lowest structure found in which the adsorbate stays whole, counted from the clean slab and the free adsorbate, and is negative for binding. A member that reacted in every start, or in effect in its lowest structure, is missing. Reactions weren't searched for and no barrier was calculated, so a member with no remark on a lower product may be only metastable too. Members can also differ in their cell, as each one's coverage shows, and unlike surfaces in their slab's thickness and in how fully they're ended."], "members": [{"member": "WOCl4", "note": "0.8 per nm²; W bonded to the surface's H at 2.16 Å; its class is unchecked against measurements; its own record has a doubt", "r²SCAN+rVV10": -0.68, "rev-vdW-DF2": -0.65, "RPBE-D3": -0.68, "HSE06-D3": -0.93}, {"member": "WCl5", "note": "0.8 per nm²; W bonded to the surface's H at 1.92 Å; its class is unchecked against measurements", "r²SCAN+rVV10": -0.77, "rev-vdW-DF2": -0.74, "RPBE-D3": -0.77, "HSE06-D3": -1.06, "ωB97M-V": -0.86}, {"member": "WCl6", "note": "0.8 per nm²; no bond to the surface; its class is unchecked against measurements; its own record has a doubt", "r²SCAN+rVV10": -0.54, "rev-vdW-DF2": -0.56, "RPBE-D3": -0.58, "HSE06-D3": -0.73}, {"member": "W(CO)6", "note": "0.8 per nm²; no bond to the surface; its class is unchecked against measurements", "r²SCAN+rVV10": -0.42, "rev-vdW-DF2": -0.37, "RPBE-D3": -0.41, "HSE06-D3": -0.57, "ωB97M-V": -0.52}, {"member": "W(NtBu)2(NMe2)2", "note": "0.4 per nm²; no bond to the surface; its class is unchecked against measurements", "r²SCAN+rVV10": -0.68, "rev-vdW-DF2": -0.63, "RPBE-D3": -0.64, "HSE06-D3": -0.86, "ωB97M-V": -0.85}], "agreement": {"margin": 0.05, "all methods": {"on_each_member's_sign": {"agree": 5, "disagree": 0}, "on_each_pair's_order": {"agree": 8, "disagree": 0, "too_close_to_tell": 2}}, "rev-vdW-DF2 against r²SCAN+rVV10": {"on_each_member's_sign": {"agree": 5, "disagree": 0}, "on_each_pair's_order": {"agree": 9, "disagree": 0, "too_close_to_tell": 1}, "mean_difference": 0.028, "mean_absolute_difference_as_percent_of_the_mean_size": 5.8, "mean_absolute_difference_in_changes_between_members_as_percent_of_their_mean_size": 19.0}, "RPBE-D3 against r²SCAN+rVV10": {"on_each_member's_sign": {"agree": 5, "disagree": 0}, "on_each_pair's_order": {"agree": 9, "disagree": 0, "too_close_to_tell": 1}, "mean_difference": 0.002, "mean_absolute_difference_as_percent_of_the_mean_size": 2.9, "mean_absolute_difference_in_changes_between_members_as_percent_of_their_mean_size": 20.2}, "HSE06-D3 against r²SCAN+rVV10": {"on_each_member's_sign": {"agree": 5, "disagree": 0}, "on_each_pair's_order": {"agree": 9, "disagree": 0, "too_close_to_tell": 1}, "mean_difference": -0.212, "mean_absolute_difference_as_percent_of_the_mean_size": 34.3, "mean_absolute_difference_in_changes_between_members_as_percent_of_their_mean_size": 41.7}, "ωB97M-V against r²SCAN+rVV10": {"on_each_member's_sign": {"agree": 3, "disagree": 0}, "on_each_pair's_order": {"agree": 2, "disagree": 0, "too_close_to_tell": 1}, "mean_difference": -0.12, "mean_absolute_difference_as_percent_of_the_mean_size": 19.3, "mean_absolute_difference_in_changes_between_members_as_percent_of_their_mean_size": 22.9}}}]}